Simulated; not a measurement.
{"material": "R-3m Ca₂PI(0001) on P-3m1 SnS₂(0001)", "family": "junctions of semiconductors and insulators", "design": {"substrate": "SnS2", "film": "Ca2PI", "fit": 1}, "method": "One abrupt interface between two stoichiometric slabs in vacuum, at 0 K, with the film strained to the substrate. Indices are on the axes of each space group's standard setting. Each crystal was relaxed beforehand in r²SCAN+rVV10 in VASP. The learned potential PET-MAD ranked its faces and endings, and with D3 chose the arrangement, and but for magnetic metals and some other magnets set the film's thinning and inner displacements and each slab's far face, which DFT holds as they are. r²SCAN+rVV10 in our DFT code (PAW, 480 eV, dipole correction) relaxed up to 6 Å on each side of the interface, and the same atoms of each slab alone, for up to three pairs of endings. The values are those of the pair with the highest work of separation less the cost of its two cuts, which is the potential's less what the bare slabs gain in DFT. Band edges are those of the unstrained bulk crystals in HSE06, plus any spin–orbit shift from r²SCAN in VASP, lined up by the atoms' potentials in each slab's middle, and followed to the interface along any field there.", "check_against_measurements": {"summary": "The valence offsets were compared with published measurements on 103 pairs, whatever face was measured, and the conduction offsets on 40, many of them derived from measured gaps. They were 0.91 and 0.93 eV off (root mean square). Half of the valence offsets were within 0.38 eV, but 19 missed by over 1 eV, and the worst by 3.9 eV. Sorted afterwards, those with a face that is said to be made neutral by a partly filled plane, or with a warning of a field, did no better than predicting no change, and those with a gap of over 6 eV were about 1.2 eV off. The work and the dipole are unchecked. About a fifth of the library was added after this comparison: most of its magnets, ordered alloys and semimetals, every crystal of over 24 atoms, and those with Pr, Nd or a noble gas.", "properties": {"valence offset": {"bar": "missed, with a mean error in a change of 0.92 eV, against a bar of 0.35 and 1.76 for predicting no change", "least_change_taken_as_resolved": "0.95 eV"}, "conduction offset": {"bar": "missed, with a mean error in a change of 0.70 eV, against a bar of 0.35 and 1.42 for predicting no change", "least_change_taken_as_resolved": "0.95 eV"}}}, "known_limit": "Our DFT code often warns that a k-mesh, which is shifted off Γ, lacks the crystal's symmetry. For 107 bulk crystals with that warning, the HSE06 gaps were within 0.1 eV of VASP's. Its effect on the slabs is untested.", "warnings": ["Nothing tests how far the two crystals would react in time, or whether this interface could be grown. Other faces, endings or oxygen contents can give very different values."], "caution": "Some of these results are doubtful; see the notes after them.", "substrate": {"formula": "SnS2", "space_group": "P-3m1", "lattice_lengths_A": [3.664, 3.664, 5.928], "face": "(0001)", "cells_in_the_ending": 1, "outer_planes_before_relaxing": "S, Sn at 1.5 Å, S at 2.9 Å", "on_the_relaxed_bare_face": "each element's outermost atom lies at a depth of 0.0 Å for S and 1.5 Å for Sn", "hse06_gap_eV": 2.28, "r2scan_rvv10_gap_without_spin_orbit_coupling_eV": 1.69, "spin_orbit_coupling_included": true, "bare_ionisation_energy_eV": 7.31, "bare_electron_affinity_eV": 5.03}, "film": {"formula": "Ca2PI", "space_group": "R-3m", "lattice_lengths_A": [4.289, 4.289, 22.14], "face": "(0001)", "cells_in_the_ending": 2, "outer_planes_before_relaxing": "I, Ca₂ at 2.3 Å", "on_the_relaxed_bare_face": "each element's outermost atom lies at a depth of 0.0 Å for I, 2.1 Å for Ca and 3.5 Å for P", "note": "The lattice lengths are the unstrained crystal's, and the bare levels the strained film's.", "hse06_gap_eV": 2.32, "r2scan_rvv10_gap_without_spin_orbit_coupling_eV": 1.91, "spin_orbit_coupling_included": true, "bare_ionisation_energy_eV": 5.32, "bare_electron_affinity_eV": 3.0}, "fit": "6 cells of Ca₂PI(0001) on 8 of SnS₂(0001), with [1-100] along [11-20], in 93.0 Å² and 168 atoms; the film is strained by −1.4% and −1.4% in the plane and +1.0% along its normal", "values": {"valence_offset_eV": 1.71, "conduction_offset_eV": 1.76, "work_of_separation_J_per_m2": 0.13, "shortest_distance_across_A": 3.58, "interface_dipole_eV": -0.28, "alignment": "staggered (type II), with the lower conduction edge in SnS₂ and the higher valence edge in Ca₂PI"}, "standard_errors": {}, "definitions": {"valence_offset_eV": "The film's valence edge less the substrate's.", "conduction_offset_eV": "The film's conduction edge less the substrate's.", "work_of_separation_J_per_m2": "The energy to part the interface into two relaxed slabs, with the film still strained.", "shortest_distance_across_A": "The shortest distance between an atom of the substrate and one of the film.", "interface_dipole_eV": "How far joining raises the film's levels against the substrate's, from where a common vacuum level puts them."}, "search": ["the learned potential PET-MAD, with D3's dispersion, relaxed 32 placings, and has a work of separation of 0.13 J/m² for this one", "SnS₂ ends, before relaxing and in one cell of its face, in S, Sn at 1.5 Å, S at 2.9 Å", "Ca₂PI(0001) is made neutral by a partly filled outer plane, and ends, before relaxing and in 2 cells of its face, in I, Ca₂ at 2.3 Å"], "other_endings": [], "bonding": "shortest distance across 3.58 Å (I–S, the film's atom first); contacts within 1.17 times their covalent radii and 0.7 Å of both atoms' shortest: none", "structure": {"cell_A": [[7.328, 0.0, 0.0], [0.0, 12.692, 0.0], [0.0, 0.0, 60.48]], "symbols": "S Sn S S Sn S S Sn S S Sn S S Sn S S Sn S S Sn S S Sn S S Sn S S Sn S S Sn S S Sn S S Sn S S Sn S S Sn S S Sn S S Sn S S Sn S S Sn S S Sn S S Sn S S Sn S S Sn S S Sn S S Sn S S Sn S S Sn S S Sn S S Sn S S Sn S S Sn S S Sn S I Ca Ca P P Ca Ca I I Ca Ca P P Ca Ca I I Ca Ca P P Ca Ca I I Ca Ca P P Ca Ca I I Ca Ca P P Ca Ca I I Ca Ca P P Ca Ca I I Ca Ca P P Ca Ca I I Ca Ca P P Ca Ca I I Ca Ca P P Ca Ca I", "substrate_atoms": 96, "positions_from_the_learned_potential_A": [[1.83, 1.06, 7.14], [0.0, 0.0, 8.6], [7.33, 2.12, 10.06], [1.83, 1.06, 13.06], [0.0, 0.0, 14.53], [7.33, 2.12, 15.99], [1.83, 1.06, 18.99], [0.0, 0.0, 20.45], [7.33, 2.12, 21.92], [1.84, 1.04, 24.92], [0.0, 12.69, 26.4], [0.0, 2.13, 27.84], [5.5, 1.06, 7.14], [3.67, 0.0, 8.6], [3.66, 2.12, 10.06], [5.5, 1.06, 13.06], [3.66, 0.0, 14.53], [3.66, 2.12, 15.99], [5.5, 1.06, 18.99], [3.66, 0.0, 20.45], [3.66, 2.12, 21.92], [5.5, 1.04, 24.93], [3.67, 12.69, 26.4], [3.66, 2.13, 27.85], [3.67, 4.23, 7.14], [1.83, 3.18, 8.6], [1.83, 5.29, 10.06], [3.66, 4.23, 13.06], [1.83, 3.17, 14.53], [1.83, 5.29, 15.99], [3.66, 4.23, 18.99], [1.83, 3.17, 20.45], [1.83, 5.29, 21.92], [3.67, 4.22, 24.89], [1.83, 3.17, 26.34], [1.83, 5.28, 27.78], [1.83, 7.41, 7.14], [0.0, 6.35, 8.6], [7.33, 8.46, 10.06], [1.83, 7.4, 13.06], [0.0, 6.35, 14.53], [7.33, 8.46, 15.99], [1.83, 7.4, 18.99], [0.0, 6.35, 20.45], [7.33, 8.46, 21.92], [1.83, 7.42, 24.9], [7.33, 6.34, 26.34], [7.33, 8.44, 27.84], [0.0, 4.23, 7.14], [5.5, 3.18, 8.6], [5.5, 5.29, 10.06], [7.33, 4.23, 13.06], [5.5, 3.17, 14.53], [5.5, 5.29, 15.99], [7.33, 4.23, 18.99], [5.5, 3.17, 20.45], [5.5, 5.29, 21.92], [7.32, 4.22, 24.89], [5.5, 3.17, 26.37], [5.5, 5.29, 27.82], [5.5, 7.41, 7.14], [3.67, 6.35, 8.6], [3.66, 8.46, 10.06], [5.5, 7.4, 13.06], [3.66, 6.35, 14.53], [3.66, 8.46, 15.99], [5.5, 7.4, 18.99], [3.66, 6.35, 20.45], [3.66, 8.46, 21.92], [5.49, 7.42, 24.9], [3.67, 6.34, 26.34], [3.66, 8.44, 27.85], [3.67, 10.58, 7.14], [1.83, 9.52, 8.6], [1.83, 11.64, 10.06], [3.66, 10.58, 13.06], [1.83, 9.52, 14.53], [1.83, 11.63, 15.99], [3.66, 10.58, 18.99], [1.83, 9.52, 20.45], [1.83, 11.63, 21.92], [3.67, 10.58, 24.94], [1.83, 9.52, 26.39], [1.83, 11.63, 27.86], [0.0, 10.58, 7.14], [5.5, 9.52, 8.6], [5.5, 11.64, 10.06], [7.33, 10.58, 13.06], [5.5, 9.52, 14.53], [5.5, 11.63, 15.99], [7.33, 10.58, 18.99], [5.5, 9.52, 20.45], [5.5, 11.63, 21.92], [7.32, 10.58, 24.94], [5.5, 9.52, 26.4], [5.5, 11.63, 27.88], [2.12, 9.54, 53.34], [4.31, 9.53, 51.1], [0.91, 7.42, 51.28], [3.2, 7.42, 49.65], [6.87, 9.54, 49.87], [5.71, 7.42, 48.38], [1.93, 9.54, 48.3], [0.76, 7.42, 46.05], [4.43, 9.54, 46.05], [3.21, 7.42, 43.76], [6.87, 9.54, 43.76], [1.98, 9.54, 42.33], [5.65, 7.42, 42.33], [4.43, 9.54, 40.9], [0.76, 7.42, 40.9], [6.87, 9.54, 38.6], [3.21, 7.42, 38.6], [2.04, 9.54, 36.34], [5.58, 7.43, 36.26], [0.75, 7.43, 35.02], [4.43, 9.55, 34.77], [3.04, 11.66, 33.34], [6.99, 9.54, 33.53], [1.81, 9.55, 31.3], [2.12, 1.08, 53.34], [4.31, 1.07, 51.1], [0.91, 11.65, 51.28], [3.2, 11.65, 49.65], [6.87, 1.07, 49.87], [5.71, 11.65, 48.38], [1.93, 1.07, 48.3], [0.76, 11.65, 46.05], [4.43, 1.08, 46.05], [3.21, 11.65, 43.76], [6.87, 1.08, 43.76], [1.98, 1.08, 42.33], [5.65, 11.65, 42.33], [4.43, 1.08, 40.9], [0.76, 11.65, 40.9], [6.87, 1.08, 38.6], [3.21, 11.65, 38.6], [2.04, 1.07, 36.34], [5.58, 11.66, 36.25], [0.76, 11.66, 35.01], [4.43, 1.08, 34.76], [3.04, 3.19, 33.35], [6.99, 1.08, 33.53], [1.81, 1.08, 31.3], [2.12, 5.31, 53.34], [4.31, 5.3, 51.1], [0.91, 3.19, 51.28], [3.2, 3.19, 49.65], [6.87, 5.31, 49.87], [5.71, 3.19, 48.38], [1.93, 5.3, 48.3], [0.76, 3.19, 46.05], [4.43, 5.31, 46.05], [3.21, 3.19, 43.76], [6.87, 5.31, 43.76], [1.98, 5.31, 42.33], [5.65, 3.19, 42.33], [4.43, 5.31, 40.9], [0.76, 3.19, 40.9], [6.87, 5.31, 38.6], [3.21, 3.19, 38.6], [2.04, 5.31, 36.34], [5.58, 3.19, 36.26], [0.76, 3.19, 35.02], [4.42, 5.31, 34.78], [3.04, 7.43, 33.35], [6.98, 5.31, 33.56], [1.81, 5.31, 31.37]], "relaxed_positions_A": [[1.83, 1.06, 7.14], [0.0, 0.0, 8.6], [7.33, 2.12, 10.06], [1.83, 1.06, 13.06], [0.0, 0.0, 14.53], [7.33, 2.12, 15.99], [1.83, 1.06, 18.99], [0.0, 0.0, 20.45], [7.33, 2.12, 21.92], [1.83, 1.04, 24.93], [0.0, 12.69, 26.42], [0.0, 2.14, 27.85], [5.5, 1.06, 7.14], [3.67, 0.0, 8.6], [3.66, 2.12, 10.06], [5.5, 1.06, 13.06], [3.66, 0.0, 14.53], [3.66, 2.12, 15.99], [5.5, 1.06, 18.99], [3.66, 0.0, 20.45], [3.66, 2.12, 21.92], [5.5, 1.04, 24.94], [3.66, 12.69, 26.42], [3.67, 2.14, 27.85], [3.67, 4.23, 7.14], [1.83, 3.18, 8.6], [1.83, 5.29, 10.06], [3.66, 4.23, 13.06], [1.83, 3.17, 14.53], [1.83, 5.29, 15.99], [3.66, 4.23, 18.99], [1.83, 3.17, 20.45], [1.83, 5.29, 21.92], [3.67, 4.22, 24.9], [1.83, 3.17, 26.36], [1.83, 5.29, 27.79], [1.83, 7.41, 7.14], [0.0, 6.35, 8.6], [7.33, 8.46, 10.06], [1.83, 7.4, 13.06], [0.0, 6.35, 14.53], [7.33, 8.46, 15.99], [1.83, 7.4, 18.99], [0.0, 6.35, 20.45], [7.33, 8.46, 21.92], [1.83, 7.43, 24.91], [7.33, 6.35, 26.35], [7.32, 8.44, 27.86], [0.0, 4.23, 7.14], [5.5, 3.18, 8.6], [5.5, 5.29, 10.06], [7.33, 4.23, 13.06], [5.5, 3.17, 14.53], [5.5, 5.29, 15.99], [7.33, 4.23, 18.99], [5.5, 3.17, 20.45], [5.5, 5.29, 21.92], [7.32, 4.22, 24.89], [5.5, 3.17, 26.37], [5.5, 5.3, 27.83], [5.5, 7.41, 7.14], [3.67, 6.35, 8.6], [3.66, 8.46, 10.06], [5.5, 7.4, 13.06], [3.66, 6.35, 14.53], [3.66, 8.46, 15.99], [5.5, 7.4, 18.99], [3.66, 6.35, 20.45], [3.66, 8.46, 21.92], [5.5, 7.41, 24.9], [3.67, 6.35, 26.35], [3.67, 8.44, 27.86], [3.67, 10.58, 7.14], [1.83, 9.52, 8.6], [1.83, 11.64, 10.06], [3.66, 10.58, 13.06], [1.83, 9.52, 14.53], [1.83, 11.63, 15.99], [3.66, 10.58, 18.99], [1.83, 9.52, 20.45], [1.83, 11.63, 21.92], [3.67, 10.58, 24.95], [1.83, 9.52, 26.41], [1.83, 11.64, 27.88], [0.0, 10.58, 7.14], [5.5, 9.52, 8.6], [5.5, 11.64, 10.06], [7.33, 10.58, 13.06], [5.5, 9.52, 14.53], [5.5, 11.63, 15.99], [7.33, 10.58, 18.99], [5.5, 9.52, 20.45], [5.5, 11.63, 21.92], [7.33, 10.58, 24.95], [5.5, 9.51, 26.41], [5.5, 11.63, 27.89], [2.11, 9.54, 53.34], [4.31, 9.53, 51.11], [0.9, 7.42, 51.28], [3.2, 7.42, 49.65], [6.86, 9.54, 49.87], [5.7, 7.42, 48.38], [1.92, 9.54, 48.3], [0.76, 7.43, 46.05], [4.42, 9.54, 46.05], [3.2, 7.42, 43.76], [6.86, 9.54, 43.76], [1.98, 9.54, 42.33], [5.64, 7.42, 42.33], [4.42, 9.54, 40.9], [0.76, 7.43, 40.9], [6.86, 9.54, 38.6], [3.2, 7.43, 38.6], [2.02, 9.55, 36.34], [5.59, 7.43, 36.27], [0.75, 7.43, 35.01], [4.42, 9.54, 34.77], [3.06, 11.66, 33.37], [6.98, 9.54, 33.55], [1.83, 9.54, 31.3], [2.11, 1.08, 53.34], [4.31, 1.07, 51.11], [0.9, 11.65, 51.28], [3.2, 11.65, 49.65], [6.86, 1.08, 49.87], [5.7, 11.65, 48.38], [1.92, 1.08, 48.3], [0.76, 11.66, 46.05], [4.42, 1.08, 46.05], [3.2, 11.66, 43.76], [6.86, 1.08, 43.76], [1.98, 1.08, 42.33], [5.64, 11.66, 42.33], [4.42, 1.08, 40.9], [0.76, 11.66, 40.9], [6.86, 1.08, 38.6], [3.2, 11.66, 38.6], [2.02, 1.07, 36.34], [5.59, 11.66, 36.26], [0.75, 11.66, 34.99], [4.42, 1.08, 34.77], [3.05, 3.19, 33.39], [6.98, 1.08, 33.55], [1.83, 1.08, 31.29], [2.11, 5.31, 53.34], [4.31, 5.3, 51.11], [0.9, 3.19, 51.28], [3.2, 3.19, 49.65], [6.86, 5.31, 49.87], [5.7, 3.19, 48.38], [1.92, 5.31, 48.3], [0.76, 3.19, 46.05], [4.42, 5.31, 46.05], [3.2, 3.19, 43.76], [6.86, 5.31, 43.76], [1.98, 5.31, 42.33], [5.64, 3.19, 42.33], [4.42, 5.31, 40.9], [0.76, 3.19, 40.9], [6.86, 5.31, 38.6], [3.2, 3.19, 38.6], [2.02, 5.31, 36.34], [5.59, 3.19, 36.27], [0.75, 3.19, 35.01], [4.42, 5.31, 34.79], [3.05, 7.43, 33.39], [6.97, 5.31, 33.57], [1.82, 5.31, 31.37]], "largest_force_eV_per_A": 0.013}, "notes_on_the_results": {"warnings": ["Ca₂PI's bare levels, and so the dipole, are those of its partly filled plane, and may be far from a real surface's. So may the line-up, where the crystals hardly bond."]}, "run_times": ["structure search with the learned potential PET-MAD and D3 (168 atoms): 284 s on 16 vCPUs (AMD EPYC).", "r²SCAN+rVV10 potentials and edges of a bulk crystal in our DFT code, 2 runs (3 to 4 atoms): 4 to 6 s each on 16 vCPUs (AMD EPYC).", "HSE06 band edges of a bulk crystal in our DFT code, 2 runs (3 to 4 atoms): 7 s each on 16 vCPUs (AMD EPYC, Intel Xeon).", "r²SCAN+rVV10 relaxation of a slab in our DFT code, 3 runs (72 to 168 atoms): 26 to 489 s each on 16 vCPUs (AMD EPYC, Intel Xeon).", "r²SCAN+rVV10 single point of a slab in our DFT code, 3 runs (72 to 168 atoms): 26 to 395 s each on 16 vCPUs (AMD EPYC, Intel Xeon)."]}